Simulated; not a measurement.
{"series": "Paramagnetic pairs with Si on a site of Ga in zinc-blende GaP, at the charge -1", "what_changes": "its partner (a small v is a vacancy)", "about": "These values are gathered from the members' own records, and the series may have further members that aren't given here. A pair of members is compared in the methods that have both. The methods disagree on it if two put it in opposite orders, each by more than any stated margin, and it's otherwise too close to tell if one is within that margin. Signs are counted likewise. A percentage is null where the mean size is within the margin. Agreement between methods doesn't show that they're right.", "quantities": [{"quantity": "the principal hyperfine coupling of ⁶⁹Ga, for the shell and along the axis where it's largest in HSE06, in MHz", "methods_and_checks": ["These are calculated by DFT in VASP, in HSE06, a dielectric-dependent PBE0, r²SCAN and PBEsol, all at HSE06's static structure, with no spin–orbit coupling. Even in the hybrids, a small isotropic part can be off by tens of per cent or more for that reason, as each record's tests on radicals show. Each cell has one k-point. For the same spin density a coupling goes as 1/S. Against measured couplings, HSE06's median error in size was 7% for nuclei other than transition-metal guests' own, which passed our check, and 39% for those, which missed it: d³ and d⁵ ions were too small, and the d⁷ and d⁸ ions of Co, Ni and Cu too large."], "members": [{"member": "O_P, S = 1/2", "note": "never the lowest charge", "HSE06": 2514.0, "DD-PBE0": 2324.0, "r²SCAN": 2358.0, "PBEsol": 1978.0}, {"member": "v_Ga, S = 1/2", "HSE06": -50.5, "DD-PBE0": -41.5, "r²SCAN": -43.3, "PBEsol": -27.6}, {"member": "v_P, S = 1/2", "note": "perhaps not the lowest state", "HSE06": 2487.0, "DD-PBE0": 2311.0, "r²SCAN": 2366.0, "PBEsol": 2052.0}], "agreement": {"margin": 1.0, "all methods": {"on_each_member's_sign": {"agree": 3, "disagree": 0}, "on_each_pair's_order": {"agree": 2, "disagree": 1}}, "DD-PBE0 against HSE06": {"on_each_member's_sign": {"agree": 3, "disagree": 0}, "on_each_pair's_order": {"agree": 3, "disagree": 0}, "mean_difference": -119.0, "mean_absolute_difference_as_percent_of_the_mean_size": 7.4, "mean_absolute_difference_in_changes_between_members_as_percent_of_their_mean_size": 7.8}, "r²SCAN against HSE06": {"on_each_member's_sign": {"agree": 3, "disagree": 0}, "on_each_pair's_order": {"agree": 2, "disagree": 1}, "mean_difference": -89.9, "mean_absolute_difference_as_percent_of_the_mean_size": 5.6, "mean_absolute_difference_in_changes_between_members_as_percent_of_their_mean_size": 6.4}, "PBEsol against HSE06": {"on_each_member's_sign": {"agree": 3, "disagree": 0}, "on_each_pair's_order": {"agree": 2, "disagree": 1}, "mean_difference": -316.0, "mean_absolute_difference_as_percent_of_the_mean_size": 19.7, "mean_absolute_difference_in_changes_between_members_as_percent_of_their_mean_size": 21.8}}}, {"quantity": "the principal hyperfine coupling of ³¹P, for the shell and along the axis where it's largest in HSE06, in MHz", "methods_and_checks": ["These are calculated by DFT in VASP, in HSE06, a dielectric-dependent PBE0, r²SCAN and PBEsol, all at HSE06's static structure, with no spin–orbit coupling. Even in the hybrids, a small isotropic part can be off by tens of per cent or more for that reason, as each record's tests on radicals show. Each cell has one k-point. For the same spin density a coupling goes as 1/S. Against measured couplings, HSE06's median error in size was 7% for nuclei other than transition-metal guests' own, which passed our check, and 39% for those, which missed it: d³ and d⁵ ions were too small, and the d⁷ and d⁸ ions of Co, Ni and Cu too large."], "members": [{"member": "O_P, S = 1/2", "note": "never the lowest charge", "HSE06": 340.0, "DD-PBE0": 312.0, "r²SCAN": 322.0, "PBEsol": 264.0}, {"member": "v_Ga, S = 1/2", "HSE06": 914.0, "DD-PBE0": 790.0, "r²SCAN": 917.0, "PBEsol": 680.0}, {"member": "v_P, S = 1/2", "note": "perhaps not the lowest state", "HSE06": 195.0, "DD-PBE0": 189.0, "r²SCAN": 202.0, "PBEsol": 180.0}], "agreement": {"margin": 1.0, "all methods": {"on_each_member's_sign": {"agree": 3, "disagree": 0}, "on_each_pair's_order": {"agree": 3, "disagree": 0}}, "DD-PBE0 against HSE06": {"on_each_member's_sign": {"agree": 3, "disagree": 0}, "on_each_pair's_order": {"agree": 3, "disagree": 0}, "mean_difference": -52.7, "mean_absolute_difference_as_percent_of_the_mean_size": 10.9, "mean_absolute_difference_in_changes_between_members_as_percent_of_their_mean_size": 16.4}, "r²SCAN against HSE06": {"on_each_member's_sign": {"agree": 3, "disagree": 0}, "on_each_pair's_order": {"agree": 3, "disagree": 0}, "mean_difference": -2.67, "mean_absolute_difference_as_percent_of_the_mean_size": 1.9, "mean_absolute_difference_in_changes_between_members_as_percent_of_their_mean_size": 3.5}, "PBEsol against HSE06": {"on_each_member's_sign": {"agree": 3, "disagree": 0}, "on_each_pair's_order": {"agree": 3, "disagree": 0}, "mean_difference": -108.0, "mean_absolute_difference_as_percent_of_the_mean_size": 22.4, "mean_absolute_difference_in_changes_between_members_as_percent_of_their_mean_size": 30.5}}}]}